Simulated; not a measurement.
{"reaction": "VOCl3 + SiH2Cl2 → V(SiH2ClO)Cl4", "what": "Addition in the gas: the Si–Cl bond of SiH2Cl2 adds across V=O, with Cl going to V.", "about": "One reaction of two uncharged molecules in the gas. The first is a precursor for atomic layer or chemical vapour deposition, a fragment of one or the product of its earlier exchanges, and the other a co-reactant, etchant, by-product or radical that it may meet. Such reactions run where doses overlap, and are only analogues of those on a surface. The reaction was listed by rule, so the same pair may react faster in another way, and its molecules may never have been made. Each is taken as a monomer, though some, such as BH3 and many of Al's, dimerise. Formulas show which atoms are joined, and no multiple bonds.", "method": {"program": "PySCF 2.15.1, in Gaussian basis sets with density fitting. Elements beyond Kr have scalar-relativistic core potentials, and lighter ones no relativity.", "search": "The learned potential OrbMol-v2 searched each molecule's shapes, conformers and spins. It sought the path from random guesses with the bonds half made, and by drawing the free molecules together, and followed each saddle down on both sides. Isomers of one complex are taken to interconvert freely.", "structures": "The lowest few forms of each molecule and the lowest path's saddles were relaxed in ωB97X-D3(BJ), in def2-TZVP with def2-SVP on C and H. So were that path's intermediates, and the reactants' complex and the deepest one where the potential binds them by over 34 kJ/mol, in one whole spin. That functional also gave the harmonic vibrations (by finite differences), the dipoles, the Mayer bond orders and the Hirshfeld charges, whose free atoms are spherical, spin-restricted Hartree–Fock ones.", "energies": "Single points on those structures in def2-TZVPD, with no counterpoise correction. ωB97M-V is the main method, and each molecule has the spin that is lowest in it. Open shells are unrestricted, and so is a singlet saddle, pair's complex or molecule with a partly filled d shell, where ωB97X-D3(BJ) finds that lower. Those states were tested for stability only in that functional, from which the others start. The d⁰ molecules of Cr, Ru and Os were tested too, unless a doubt says otherwise, but are taken as open shells only where all four functionals prefer that by 8 kJ/mol or more, since exact exchange favours it. Other singlet molecules are restricted and untested. r²SCAN has no exact exchange, and usually puts barriers too low. Spin–orbit coupling is left out, but for the levels of free O, OH and halogen atoms, which are from separate first-order PBE0 runs in our DFT code.", "CCSD(T)": "On restricted Hartree–Fock orbitals with a frozen core, in def2-TZVPP, plus MP2's change on going to def2-QZVPP. It isn't extrapolated to a complete basis. Transition metals' outer s and p shells, and the d shells of Ga to Br and In to I, are correlated in these valence bases with no counterpoise correction, which overbinds their saddles and complexes (by up to 26 kJ/mol, or 39%, in a few tests in MP2).", "thermal_terms": "Ideal gases at 1 bar, of rigid rotors with unscaled harmonic vibrations, each in one conformer. The entropy of modes under about 100 cm⁻¹ is damped by Grimme's formula. All the methods share these terms.", "rates": "Transition-state theory from the free reactants over each saddle, with Eckart's tunnelling. That is in series with their meeting, as hard spheres 5 Å across, and with the products' parting, by detailed balance with such a meeting (or for a single product, with its falling apart at kT/h). They're forward rates, in the limit of high pressure, with any complex in a steady state. An error of 10 kJ/mol changes one eightfold at 300 °C. The shared entropies' error can be tenfold too, and isn't in the spread."}, "known_errors": ["Against measurements on small molecules, ωB97M-V missed three of our five marks. Its reaction enthalpies are off by 7 kJ/mol on average (8%) in 27 cases with no transition metal, which passed, and by 20 (24%) in 14 with one, which missed. Its 16 rates of abstraction are off threefold on average, which passed. Its 12 other rates are off twentyfold, and their changes between like cases by 106%, which missed. The worst are its only two of transition metals: Ti(NMe2)4 with NH3 is ten million times too slow, for no known reason, and Fe(CO)4 with H2, which changes spin, 20,000 times too fast. Its 20 activation energies are off by 7 kJ/mol (42%), which missed. In that order CCSD(T), which lacks that Ti case, is off by 6%, 16%, elevenfold, eightfold and 21%. Four more cases have no calculated rate. Nearly all the rates are of silanes and germanes, and none is of Mo, W, Ru, Rh or Ir, nor of an exchange between centres, a silylation, an addition to an oxo or a transfer of O.", "In 47 random cases with a rate, most of them small, a separate search from other random starts gave one over ten times higher in 1 (2%), by 300,000 times, and over ten times lower in 2.", "DFT refines only the potential's lowest saddle for a stage, unless that fails. "], "molecules": {"VOCl3": {"spin": "singlet", "charges_e": ["V +0.45"], "dipole_D": 0.34, "symmetry_number": 3}, "SiH2Cl2": {"spin": "singlet", "reacting_bonds": ["Si–Cl 2.04 Å, order 1.18"], "charges_e": ["Si +0.35"], "dipole_D": 1.23, "symmetry_number": 2}, "V(SiH2ClO)Cl4": {"spin": "singlet", "reacting_bonds": ["V–Cl 2.16 Å, order 1.17", "Si–O 1.69 Å, order 0.88"], "charges_e": ["V +0.43", "Si +0.42"], "dipole_D": 1.93, "symmetry_number": 1}}, "the_parted_bond_in_the_product": "Si–Cl 4.31 Å, order 0.00", "reaction_enthalpy_at_298_K_kJ_mol": {"ωB97M-V": 77.2, "PW6B95-D3(BJ)": 54.5, "PBE0-D3(BJ)": 58.9, "r²SCAN-D4": 46.4, "CCSD(T)": 80.5, "range": "34.1 kJ/mol, 54% of their mean size", "signs": "agree"}, "of_which_zero_point_kJ_mol": 3.0, "reaction_entropy_at_298_K_J_mol_K": -159.9, "ωB97M-V_reaction_free_energy_at_1_bar_kJ_mol": {"100 °C": 137.9, "200 °C": 155.3, "300 °C": 172.6, "400 °C": 189.9}, "paths": [{"whole_spin": "singlet", "tries": 192, "path": "The lowest found. A lower one may exist.", "stages": [{"saddle_between": "the reactants' complex and the product, by descents in DFT", "imaginary_mode_cm-1": "170i", "enthalpy_over_the_free_reactants_at_298_K_kJ_mol": {"ωB97M-V": 123.7, "PW6B95-D3(BJ)": 103.7, "PBE0-D3(BJ)": 107.2, "r²SCAN-D4": 98.1, "CCSD(T)": 127.7, "range": "29.6 kJ/mol, 26% of their mean size", "signs": "agree"}, "of_which_zero_point_kJ_mol": 2.6, "entropy_at_298_K_J_mol_K": -173.0, "parting": ["Si–Cl 2.30 Å, order 0.68"], "forming": ["V–Cl 2.56 Å, order 0.51", "Si–O 1.90 Å, order 0.56"], "charge_on_the_first_reactants_atoms_e": 0.04, "structure_Å": "V 0.00 0.00 0.00; Cl -0.43 -0.73 -1.95; Cl -1.29 1.39 0.97; Cl 1.52 1.38 -0.55; O 0.79 -1.03 0.96; Cl 1.80 -2.63 2.91; Si 0.18 -2.70 1.60; H 0.56 -3.48 0.42; H -0.73 -3.39 2.54; Cl -1.73 -1.74 0.75"}]}], "rates": {"°C": [100, 200, 300, 400], "log10_rate_constant_cm3_per_molecule_and_s": {"ωB97M-V": [-32.8, -29.1, -26.6, -24.8], "PW6B95-D3(BJ)": [-30.0, -26.9, -24.8, -23.3], "PBE0-D3(BJ)": [-30.5, -27.2, -25.1, -23.5], "r²SCAN-D4": [-29.3, -26.2, -24.2, -22.8], "CCSD(T)": [-33.4, -29.5, -26.9, -25.1], "range": [4.1, 3.3, 2.7, 2.3]}, "ωB97M-V_log10_chance_per_collision": [-23.3, -19.6, -17.1, -15.4], "ωB97M-V_limited_at_300_°C_by": "a saddle", "ωB97M-V_tunnelling_factor_at_the_highest_saddle": [1.0, 1.0, 1.0, 1.0]}, "doubts": ["A single product has to lose its energy in collisions, so at a reactor's low pressure the rate can be far lower, or the product may fall apart in another way."], "run_times": ["search over shapes, conformers and spins, with the learned potential OrbMol-v2, 3 runs (5 to 10 atoms): 13 to 63 s each on 4 vCPUs (AMD EPYC, Intel Xeon).", "ωB97X-D3(BJ) relaxations and vibrations, and single points in four functionals, in PySCF (5 atoms): 162 s on 8 vCPUs (AMD EPYC).", "ωB97X-D3(BJ) relaxations and vibrations, and single points in four functionals, in PySCF (5 atoms): 66 s on 4 vCPUs (AMD EPYC).", "ωB97X-D3(BJ) relaxations and vibrations, and single points in four functionals, in PySCF (10 atoms): 1,617 s on 16 vCPUs (Intel Xeon).", "search for a reaction's path, with the learned potential OrbMol-v2, 2 runs (10 atoms): 223 to 232 s each on 16 vCPUs (AMD EPYC, Intel Xeon).", "ωB97X-D3(BJ) saddle search and vibrations, and single points in four functionals, in PySCF (10 atoms): 2,436 s on 16 vCPUs (AMD EPYC).", "CCSD(T) in a triple-zeta basis, and MP2 in that and a quadruple-zeta one, in PySCF, 2 runs (10 atoms): 3,576 to 3,916 s each on 16 vCPUs (AMD EPYC).", "CCSD(T) in a triple-zeta basis, and MP2 in that and a quadruple-zeta one, in PySCF (5 atoms): 396 s on 8 vCPUs (AMD EPYC).", "CCSD(T) in a triple-zeta basis, and MP2 in that and a quadruple-zeta one, in PySCF (5 atoms): 63 s on 4 vCPUs (AMD EPYC)."]}